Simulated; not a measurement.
{"formula": "Fr2K(CO3)2", "space_group": "C2/m", "property": "magnetic ordering temperature, exchange couplings and magnons", "method": {"name": "r²SCAN linear response, with a classical Monte Carlo", "program": "The DFT code and UppASD 6.0.2"}, "notes": ["These values belong to the calculated collinear order, which may well not be the real one, and another order would have others.", "The spins are turned slightly, with all the electrons free to relax, and the energy is mapped on E = −Σ J e·e over pairs of unit vectors, so a positive J favours parallel spins.", "The Curie–Weiss temperature is much rougher than an ordering temperature, and can have the wrong sign where couplings compete.", "A coupling's neighbours are the number of such pairs that an atom of its first site has, on average.", "An element's sites are numbered as they come in the structure.", "The values leave out spin–orbit coupling.", "The remaining notes are on the crystal's structure and ground state.", "Nearly all the compounds of Fr from which the hull is built are copies of like elements' compounds, so a missing competing phase is likelier than usual.", "Without a U, r²SCAN can turn an insulating oxide or halide with moments into a metal.", "r²SCAN can give a metal moments that are too large, or that the real one lacks, and can choose the wrong order."], "caution": "Some of these results are doubtful; see the notes after them.", "structure": {"cell": {"a": 10.762, "b": 6.195, "c": 7.171, "beta": 120.01}, "sites": [["Fr", "4i", 0.2223, 0, 0.6696], ["K", "2a", 0, 0, 0], ["C", "4i", 0.412, 0, 0.2324], ["O", "4i", 0.2909, 0, 0.2261], ["O", "8j", 0.0283, 0.3209, 0.7671]], "relaxed_in": "r²SCAN", "starting_structure": "a guess, made by putting other elements into another crystal's structure, with its cell estimated from like compounds, by learned potentials and a fit to DFT's volumes"}, "values": {"curie_temperature_K": 15, "mean_field_temperature_K": 135, "curie_weiss_temperature_K": 135, "model_keeps_the_order": true, "magnon_bandwidth_meV": 624, "spin_wave_stiffness_meV_Å2": 83, "exchange_stiffness_pJ_per_m": 0.16, "mean_spins_with_what_they_induce_μB": {"O1": 0.17, "O2": 0.17}, "chief_couplings": [{"pair": "O1–O2", "distance_Å": 2.22, "neighbours": 2, "J_meV": 16.6}, {"pair": "O1–O2", "distance_Å": 3.59, "neighbours": 2, "J_meV": 0.06}, {"pair": "O1–O2", "distance_Å": 3.67, "neighbours": 2, "J_meV": 0.25}, {"pair": "O2–O2", "distance_Å": 2.22, "neighbours": 1, "J_meV": 16.4}, {"pair": "O2–O2", "distance_Å": 3.56, "neighbours": 1, "J_meV": 0.06}, {"pair": "O2–O2", "distance_Å": 3.68, "neighbours": 1, "J_meV": 0.17}]}, "ground_state": {"method": "r²SCAN", "program": "dft", "energy_above_hull_meV_per_atom": 11, "magnetic_order": "ferromagnetic", "kind_of_order_is_decided_in_this_method": false}, "notes_on_the_results": {"notes": ["No d or f shell in it has a moment of over 0.25 μB, so the model takes the atoms with the largest moments for its spins. Such moments needn't act as rigid spins, so its temperatures may be far off.", "An oxide or a halide without a gap is often a false metal, whose couplings can be far from the real crystal's.", "In this calculation it is a metal.", "All of one atom's couplings add up to: O1 +35.0, O2 +34.8 meV. The model fades them out between 12 and 24 Å, and each sum is of the faded ones, though the chief couplings are given whole.", "In the model this order is stable against every small turn, so no spiral, canting or other order lies lower.", "Moments this small change their size as they turn, which the model leaves out, so the temperatures may be wrong by a factor of two or more.", "The magnons are from linear spin-wave theory without anisotropy. Their stiffness is the geometric mean of three principal values that run from 45 to 120 meV Å². The higher magnons would be broadened by the electrons' spin flips. The model holds these small moments at a fixed size, so its magnons may be far off.", "The response is on a k-mesh of 448 points, with a smearing of 0.1 eV.", "A metal's distant couplings converge slowly. In our test on 142 metals of up to 16 atoms, by the force theorem, a k-mesh 1.5 times as fine, with the couplings faded out by 36 Å, changed the mean-field temperature by a median 1%. It changed those stiffnesses and magnon speeds that we would give as values by a median 3%, and one in ten by over 14%, and it reversed the order's stability against small turns in 9 of the metals.", "The remaining notes are on the crystal's structure and ground state.", "The crystal's structure is within 0.1 Å of space group R-3m.", "The magnetic order is undecided, since a rougher run with opposed spins, which are slight within the atomic spheres, ended near or below parallel spins and wasn't followed up.", "The ground state's Fermi level lies less than 0.1 eV above a gap of about 0.6 eV, with 1 electron between them for every 11 atoms, and about 0.1 eV below a gap of about 4.5 eV, with 1 hole between them for every 11 atoms."]}, "run_times": {"this_property": ["r²SCAN single point (11 atoms, 72 k-points, spin-polarised, light settings): 44 s on 4 vCPUs (Intel Xeon).", "r²SCAN single point with exchange couplings (11 atoms, 448 k-points, spin-polarised): 3.4 min on 16 vCPUs (Intel Xeon).", "UppASD, classical Heisenberg Monte Carlo temperature scan with the model's ground state and spin waves (6 spins and 5,063 couplings per cell, supercells of some thousands of spins): 3.5 min on 2 vCPUs (AMD EPYC).", "Together these used 65 vCPU-minutes."]}}